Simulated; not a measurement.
{"material": "P2₁/m PbTi₃O₇(100) on I-42d CuGaSe₂(110)", "family": "junctions of semiconductors and insulators", "design": {"substrate": "CuGaSe2", "film": "PbTi3O7", "fit": 1}, "method": "One abrupt interface between two stoichiometric slabs in vacuum, at 0 K, with the film strained to the substrate. Indices are on the axes of each space group's standard setting. Each crystal was relaxed beforehand in r²SCAN+rVV10 in VASP. The learned potential PET-MAD ranked its faces and endings, and with D3 chose the arrangement, and but for magnetic metals and some other magnets set the film's thinning and inner displacements and each slab's far face, which DFT holds as they are. r²SCAN+rVV10 in our DFT code (PAW, 480 eV, dipole correction) relaxed up to 6 Å on each side of the interface, and the same atoms of each slab alone, for up to three pairs of endings. The values are those of the pair with the highest work of separation less the cost of its two cuts, which is the potential's less what the bare slabs gain in DFT. Band edges are those of the unstrained bulk crystals in HSE06, plus any spin–orbit shift from r²SCAN in VASP, lined up by the atoms' potentials in each slab's middle, and followed to the interface along any field there.", "check_against_measurements": {"summary": "The valence offsets were compared with published measurements on 103 pairs, whatever face was measured, and the conduction offsets on 40, many of them derived from measured gaps. They were 0.91 and 0.93 eV off (root mean square). Half of the valence offsets were within 0.38 eV, but 19 missed by over 1 eV, and the worst by 3.9 eV. Sorted afterwards, those with a face that is said to be made neutral by a partly filled plane, or with a warning of a field, did no better than predicting no change, and those with a gap of over 6 eV were about 1.2 eV off. The work and the dipole are unchecked. About a fifth of the library was added after this comparison: most of its magnets, ordered alloys and semimetals, every crystal of over 24 atoms, and those with Pr, Nd or a noble gas.", "properties": {"valence offset": {"bar": "missed, with a mean error in a change of 0.92 eV, against a bar of 0.35 and 1.76 for predicting no change", "least_change_taken_as_resolved": "0.95 eV"}, "conduction offset": {"bar": "missed, with a mean error in a change of 0.70 eV, against a bar of 0.35 and 1.42 for predicting no change", "least_change_taken_as_resolved": "0.95 eV"}}}, "known_limit": "Our DFT code often warns that a k-mesh, which is shifted off Γ, lacks the crystal's symmetry. For 107 bulk crystals with that warning, the HSE06 gaps were within 0.1 eV of VASP's. Its effect on the slabs is untested.", "warnings": ["Nothing tests how far the two crystals would react in time, or whether this interface could be grown. Other faces, endings or oxygen contents can give very different values."], "caution": "Some of these results are doubtful; see the notes after them.", "substrate": {"formula": "CuGaSe2", "space_group": "I-42d", "lattice_lengths_A": [5.594, 5.594, 11.04], "face": "(110)", "cells_in_the_ending": 1, "outer_planes_before_relaxing": "CuGaSe₂, CuGaSe₂ at 2.0 Å", "on_the_relaxed_bare_face": "each element's outermost atom lies at a depth of 0.0 Å for Se, 0.9 Å for Ga and 0.9 Å for Cu", "hse06_gap_eV": 1.36, "r2scan_rvv10_gap_without_spin_orbit_coupling_eV": 0.59, "spin_orbit_coupling_included": true, "bare_ionisation_energy_eV": 5.6, "bare_electron_affinity_eV": 4.23}, "film": {"formula": "PbTi3O7", "space_group": "P2_1/m", "lattice_lengths_A": [6.585, 3.808, 10.722], "face": "(100)", "cells_in_the_ending": 1, "outer_planes_before_relaxing": "PbO, O at 1.0 Å, TiO₂ at 1.6 Å, Ti at 2.0 Å (the cut goes through a plane of Pb₂O, and leaves it partly filled, with PbO)", "on_the_relaxed_bare_face": "each element's outermost atom lies at a depth of 0.0 Å for Pb, 0.5 Å for O and 2.0 Å for Ti", "note": "The lattice lengths are the unstrained crystal's, and the bare levels the strained film's.", "hse06_gap_eV": 3.29, "r2scan_rvv10_gap_without_spin_orbit_coupling_eV": 2.32, "spin_orbit_coupling_included": true, "bare_ionisation_energy_eV": 6.26, "bare_electron_affinity_eV": 2.98}, "fit": "2 cells of PbTi₃O₇(100) on 2 of CuGaSe₂(110), with [010] along [1-10], in 87.3 Å² and 228 atoms; the film is strained by +3.9% and +3.0% in the plane and −2.5% along its normal", "values": {"valence_offset_eV": -1.27, "conduction_offset_eV": 0.65, "work_of_separation_J_per_m2": 0.77, "shortest_distance_across_A": 1.83, "interface_dipole_eV": -0.61, "alignment": "straddling (type I), with the lower conduction edge in CuGaSe₂ and the higher valence edge in CuGaSe₂"}, "standard_errors": {}, "definitions": {"valence_offset_eV": "The film's valence edge less the substrate's.", "conduction_offset_eV": "The film's conduction edge less the substrate's.", "work_of_separation_J_per_m2": "The energy to part the interface into two relaxed slabs, with the film still strained.", "shortest_distance_across_A": "The shortest distance between an atom of the substrate and one of the film.", "interface_dipole_eV": "How far joining raises the film's levels against the substrate's, from where a common vacuum level puts them."}, "search": ["the learned potential PET-MAD, with D3's dispersion, relaxed 32 placings, and has a work of separation of 0.80 J/m² for this one", "CuGaSe₂ ends, before relaxing and in one cell of its face, in CuGaSe₂, CuGaSe₂ at 2.0 Å", "PbTi₃O₇ ends, before relaxing and in one cell of its face, in PbO, O at 1.0 Å, TiO₂ at 1.6 Å, Ti at 2.0 Å (the cut goes through a plane of Pb₂O, and leaves it partly filled, with PbO)"], "other_endings": [], "bonding": "shortest distance across 1.83 Å (O–Ga, the film's atom first); contacts within 1.17 times their covalent radii and 0.7 Å of both atoms' shortest: O–Ga 1.1 per nm² at 1.83 Å, O–Cu 1.1 per nm² at 1.89 Å, Pb–Se 2.3 per nm² at 2.91–3.04 Å, Ti–Se 1.1 per nm² at 3.05 Å", "structure": {"cell_A": [[4.608, 6.431, 0.0], [-8.974, 6.431, 0.0], [0.0, 0.0, 56.0]], "symbols": "Se Cu Ga Se Se Cu Ga Se Se Cu Ga Se Se Cu Ga Se Se Cu Ga Se Se Cu Ga Se Se Cu Ga Se Se Cu Ga Se Se Cu Ga Se Se Cu Ga Se Se Cu Ga Se Se Cu Ga Se Se Cu Ga Se Se Cu Ga Se Se Cu Ga Se Se Cu Ga Se Se Cu Ga Se Se Cu Ga Se Se Cu Ga Se Se Cu Ga Se Se Cu Ga Se Se Cu Ga Se Se Cu Ga Se Se Cu Ga Se Pb O O O Ti O Ti O O Ti O O Ti O O Ti O Ti O O O Pb Pb O O O Ti O Ti O O Ti O O Ti O O Ti O Ti O O O Pb Pb O O O Ti O Ti O O Ti O O Ti O O Ti O Ti O O O Pb Pb O O O Ti O Ti O O Ti O O Ti O O Ti O Ti O O O Pb Pb O O O Ti O Ti O O Ti O O Ti O O Ti O Ti O O O Pb Pb O O O Ti O Ti O O Ti O O Ti O O Ti O Ti O O O Pb", "substrate_atoms": 96, "positions_from_the_learned_potential_A": [[-1.15, 5.7, 7.08], [-3.68, 9.84, 7.69], [-5.9, 6.82, 7.66], [-5.58, 8.9, 6.74], [0.1, 2.42, 9.1], [-6.47, 9.46, 8.88], [-2.25, 6.43, 9.08], [2.31, 5.52, 9.09], [-5.54, 8.83, 11.03], [-5.59, 6.42, 11.04], [-3.25, 9.66, 11.05], [-1.07, 5.65, 11.07], [2.34, 5.64, 13.01], [-2.18, 6.43, 13.03], [2.3, 3.22, 13.03], [0.02, 2.4, 13.04], [-1.07, 5.61, 14.99], [-3.27, 9.65, 15.01], [-5.58, 6.43, 15.01], [-5.54, 8.85, 15.02], [0.04, 2.42, 16.97], [2.3, 3.22, 16.99], [-2.18, 6.43, 16.99], [2.33, 5.61, 17.0], [-5.56, 8.83, 18.95], [-5.58, 6.43, 18.96], [-3.27, 9.65, 18.96], [-1.05, 5.64, 18.98], [2.34, 5.64, 20.93], [-2.18, 6.43, 20.94], [2.3, 3.22, 20.94], [0.02, 2.4, 20.96], [-1.07, 5.61, 22.9], [-3.27, 9.65, 22.92], [-5.58, 6.43, 22.92], [-5.54, 8.85, 22.93], [0.05, 2.44, 24.85], [-6.64, 9.63, 24.94], [-2.17, 6.44, 24.89], [2.34, 5.61, 24.89], [-5.61, 8.72, 26.89], [-5.47, 6.23, 27.01], [-3.41, 9.61, 26.83], [-1.02, 5.66, 26.88], [2.49, 5.62, 28.78], [-4.21, 12.74, 28.79], [2.31, 3.29, 28.89], [0.13, 2.3, 28.76], [-7.94, 5.7, 7.08], [-1.49, 3.41, 7.69], [0.89, 6.82, 7.66], [-3.4, 2.47, 6.74], [-2.09, 8.85, 9.1], [0.32, 9.46, 8.88], [4.54, 6.43, 9.08], [-4.49, 5.52, 9.09], [1.25, 8.83, 11.03], [1.21, 6.42, 11.04], [-1.07, 3.23, 11.05], [-7.86, 5.65, 11.07], [-4.45, 5.64, 13.01], [-0.0, 0.0, 13.03], [0.12, 9.65, 13.03], [-2.16, 8.83, 13.04], [-3.25, 12.05, 14.99], [-1.09, 3.22, 15.01], [1.21, 6.43, 15.01], [-3.36, 2.42, 15.02], [-2.14, 8.85, 16.97], [-4.49, 3.22, 16.99], [-0.0, 0.0, 16.99], [-4.47, 5.61, 17.0], [1.23, 8.83, 18.95], [1.21, 6.43, 18.96], [-1.09, 3.22, 18.96], [-7.84, 5.64, 18.98], [-4.45, 5.64, 20.93], [-0.0, 0.0, 20.94], [-4.49, 3.22, 20.94], [-2.16, 8.83, 20.96], [-3.25, 12.05, 22.9], [-1.09, 3.22, 22.92], [1.21, 6.43, 22.92], [-3.36, 2.42, 22.93], [-2.14, 8.85, 24.89], [0.14, 9.61, 24.96], [0.01, 0.02, 24.89], [-4.44, 5.6, 24.91], [1.26, 8.82, 26.96], [1.29, 6.33, 26.9], [-1.02, 3.21, 26.88], [-7.8, 5.59, 26.81], [-4.5, 5.87, 29.17], [-2.48, 6.75, 28.36], [-4.88, 3.8, 28.17], [-2.23, 9.05, 28.88], [-4.63, 7.72, 49.26], [-4.62, 10.73, 49.02], [-2.33, 8.91, 48.37], [-0.89, 5.46, 47.74], [0.54, 4.47, 47.47], [2.08, 5.79, 47.8], [-5.3, 11.09, 47.45], [2.24, 3.26, 47.14], [-3.85, 10.05, 46.57], [-2.22, 8.82, 46.57], [-3.09, 7.04, 46.44], [-0.66, 7.71, 46.11], [-1.56, 5.99, 46.01], [0.34, 4.62, 45.69], [3.26, 4.96, 45.22], [1.84, 3.51, 44.92], [-5.55, 8.85, 44.64], [-4.13, 10.16, 44.66], [-2.61, 9.15, 44.59], [-1.63, 5.96, 44.14], [1.38, 3.83, 43.27], [0.57, 6.99, 43.04], [-3.34, 7.13, 42.98], [-4.14, 10.3, 42.75], [-1.16, 8.15, 41.96], [-0.17, 4.93, 41.41], [1.42, 3.98, 41.34], [2.81, 5.25, 41.34], [-4.5, 10.53, 41.05], [-6.01, 9.16, 40.76], [-3.06, 9.46, 40.3], [-1.37, 8.19, 40.12], [-2.2, 6.46, 40.0], [0.23, 7.11, 39.65], [-0.6, 5.38, 39.54], [1.08, 4.11, 39.36], [-4.94, 10.84, 38.9], [-6.45, 9.46, 38.61], [-4.79, 8.32, 38.32], [-3.4, 9.59, 38.32], [-1.81, 8.64, 38.25], [-0.82, 5.42, 37.7], [2.16, 3.26, 36.91], [1.36, 6.43, 36.68], [-2.56, 6.57, 36.62], [-3.36, 9.74, 36.39], [-0.36, 7.58, 35.61], [0.61, 4.38, 35.04], [2.14, 3.38, 34.99], [-5.41, 11.15, 35.0], [-3.82, 10.06, 34.75], [-5.25, 8.62, 34.42], [-2.3, 8.9, 33.98], [-0.54, 7.5, 33.77], [-1.37, 5.86, 33.69], [1.05, 6.52, 33.22], [0.27, 4.68, 33.08], [1.85, 3.54, 33.01], [-4.17, 10.27, 32.54], [-5.62, 8.89, 32.17], [-4.02, 7.76, 31.91], [-2.52, 9.08, 32.2], [-1.06, 8.06, 31.92], [-0.06, 4.9, 31.29], [-6.01, 9.13, 30.49], [0.4, 6.96, 30.32], [-2.32, 10.93, 49.26], [-6.92, 7.52, 49.02], [-4.64, 5.7, 48.37], [1.42, 8.67, 47.74], [2.84, 7.69, 47.47], [-0.22, 2.58, 47.8], [-7.6, 7.87, 47.45], [4.55, 6.47, 47.14], [-6.16, 6.84, 46.57], [-4.53, 5.6, 46.57], [-0.79, 10.26, 46.44], [-2.96, 4.49, 46.11], [-3.86, 2.77, 46.01], [2.65, 7.83, 45.69], [0.96, 1.74, 45.22], [4.14, 6.72, 44.92], [-7.86, 5.63, 44.64], [-6.43, 6.95, 44.66], [-4.91, 5.93, 44.59], [0.67, 9.17, 44.14], [3.68, 7.04, 43.27], [-1.73, 3.77, 43.04], [-1.03, 10.35, 42.98], [-6.45, 7.09, 42.75], [-3.46, 4.93, 41.96], [2.13, 8.14, 41.41], [-0.88, 0.76, 41.34], [0.5, 2.04, 41.34], [-6.81, 7.32, 41.05], [-3.71, 12.38, 40.76], [-5.36, 6.24, 40.3], [-3.67, 4.97, 40.12], [-4.51, 3.24, 40.0], [-2.08, 3.89, 39.65], [-2.91, 2.16, 39.54], [-1.23, 0.9, 39.36], [-7.25, 7.62, 38.9], [-4.15, 12.67, 38.61], [-7.09, 5.1, 38.32], [-5.71, 6.37, 38.32], [-4.11, 5.43, 38.25], [1.48, 8.63, 37.7], [4.47, 6.48, 36.91], [-0.95, 3.21, 36.68], [-0.25, 9.79, 36.62], [-5.66, 6.52, 36.39], [-2.66, 4.37, 35.62], [2.91, 7.62, 35.06], [-0.17, 0.19, 34.99], [-7.71, 7.94, 35.0], [-6.13, 6.82, 34.74], [-2.95, 11.83, 34.46], [-4.62, 5.67, 33.98], [-2.84, 4.28, 33.79], [-3.68, 2.65, 33.69], [-1.26, 3.31, 33.18], [2.55, 7.89, 33.06], [4.13, 6.77, 33.02], [-6.45, 7.07, 32.55], [-3.35, 12.13, 32.17], [-1.69, 10.94, 31.94], [-4.87, 5.83, 32.19], [-3.34, 4.86, 31.96], [2.19, 8.1, 31.3], [-8.26, 5.95, 30.55], [-1.92, 3.82, 30.44]], "relaxed_positions_A": [[-1.15, 5.7, 7.08], [-3.68, 9.84, 7.69], [-5.9, 6.82, 7.66], [-5.58, 8.9, 6.74], [0.1, 2.42, 9.1], [-6.47, 9.46, 8.88], [-2.25, 6.43, 9.08], [2.31, 5.52, 9.09], [-5.54, 8.83, 11.03], [-5.59, 6.42, 11.04], [-3.25, 9.66, 11.05], [-1.07, 5.65, 11.07], [2.34, 5.64, 13.01], [-2.18, 6.43, 13.03], [2.3, 3.22, 13.03], [0.02, 2.4, 13.04], [-1.07, 5.61, 14.99], [-3.27, 9.65, 15.01], [-5.58, 6.43, 15.01], [-5.54, 8.85, 15.02], [0.04, 2.42, 16.97], [2.3, 3.22, 16.99], [-2.18, 6.43, 16.99], [2.33, 5.61, 17.0], [-5.56, 8.83, 18.95], [-5.58, 6.43, 18.96], [-3.27, 9.65, 18.96], [-1.05, 5.64, 18.98], [2.34, 5.64, 20.93], [-2.18, 6.43, 20.94], [2.3, 3.22, 20.94], [0.02, 2.4, 20.96], [-1.07, 5.61, 22.9], [-3.27, 9.65, 22.92], [-5.58, 6.43, 22.92], [-5.54, 8.85, 22.93], [0.05, 2.44, 24.85], [-6.65, 9.64, 24.93], [-2.18, 6.44, 24.88], [2.34, 5.62, 24.9], [-5.62, 8.72, 26.89], [-5.45, 6.26, 27.01], [-3.41, 9.62, 26.83], [-1.02, 5.66, 26.88], [2.48, 5.62, 28.78], [-4.24, 12.76, 28.78], [2.29, 3.3, 28.89], [0.1, 2.29, 28.77], [-7.94, 5.7, 7.08], [-1.49, 3.41, 7.69], [0.89, 6.82, 7.66], [-3.4, 2.47, 6.74], [-2.09, 8.85, 9.1], [0.32, 9.46, 8.88], [4.54, 6.43, 9.08], [-4.49, 5.52, 9.09], [1.25, 8.83, 11.03], [1.21, 6.42, 11.04], [-1.07, 3.23, 11.05], [-7.86, 5.65, 11.07], [-4.45, 5.64, 13.01], [0.0, 0.0, 13.03], [0.12, 9.65, 13.03], [-2.16, 8.83, 13.04], [-3.25, 12.05, 14.99], [-1.09, 3.22, 15.01], [1.21, 6.43, 15.01], [-3.36, 2.42, 15.02], [-2.14, 8.85, 16.97], [-4.49, 3.22, 16.99], [0.0, 0.0, 16.99], [-4.47, 5.61, 17.0], [1.23, 8.83, 18.95], [1.21, 6.43, 18.96], [-1.09, 3.22, 18.96], [-7.84, 5.64, 18.98], [-4.45, 5.64, 20.93], [0.0, 0.0, 20.94], [-4.49, 3.22, 20.94], [-2.16, 8.83, 20.96], [-3.25, 12.05, 22.9], [-1.09, 3.22, 22.92], [1.21, 6.43, 22.92], [-3.36, 2.42, 22.93], [-2.15, 8.86, 24.89], [0.13, 9.61, 24.94], [0.01, 0.01, 24.9], [-4.44, 5.59, 24.91], [1.25, 8.84, 26.95], [1.27, 6.37, 26.91], [-1.02, 3.21, 26.87], [-7.78, 5.59, 26.83], [-4.53, 5.89, 29.17], [-2.51, 6.71, 28.36], [-4.89, 3.81, 28.17], [-2.24, 9.02, 28.89], [-4.63, 7.72, 49.26], [-4.62, 10.74, 49.03], [-2.33, 8.92, 48.37], [-0.89, 5.46, 47.75], [0.54, 4.48, 47.47], [2.08, 5.8, 47.81], [-5.3, 11.09, 47.46], [2.24, 3.26, 47.14], [-3.85, 10.06, 46.57], [-2.23, 8.82, 46.57], [-3.09, 7.05, 46.44], [-0.66, 7.71, 46.11], [-1.56, 5.99, 46.01], [0.34, 4.62, 45.69], [3.26, 4.96, 45.23], [1.84, 3.51, 44.92], [-5.55, 8.85, 44.64], [-4.13, 10.17, 44.67], [-2.61, 9.15, 44.6], [-1.64, 5.96, 44.14], [1.38, 3.83, 43.27], [0.57, 6.99, 43.04], [-3.34, 7.14, 42.98], [-4.14, 10.31, 42.75], [-1.16, 8.15, 41.97], [-0.17, 4.93, 41.42], [1.42, 3.98, 41.34], [2.81, 5.26, 41.35], [-4.5, 10.54, 41.05], [-6.01, 9.17, 40.76], [-3.06, 9.46, 40.3], [-1.37, 8.19, 40.12], [-2.21, 6.46, 40.01], [0.23, 7.11, 39.66], [-0.61, 5.38, 39.54], [1.08, 4.12, 39.37], [-4.94, 10.84, 38.91], [-6.45, 9.46, 38.62], [-4.79, 8.32, 38.33], [-3.4, 9.59, 38.32], [-1.81, 8.65, 38.25], [-0.82, 5.42, 37.7], [2.16, 3.27, 36.92], [1.36, 6.43, 36.69], [-2.56, 6.58, 36.63], [-3.36, 9.74, 36.4], [-0.37, 7.59, 35.62], [0.6, 4.38, 35.05], [2.13, 3.38, 34.99], [-5.41, 11.15, 35.0], [-3.82, 10.07, 34.75], [-5.25, 8.62, 34.42], [-2.32, 8.91, 33.99], [-0.52, 7.5, 33.77], [-1.36, 5.86, 33.7], [1.05, 6.52, 33.21], [0.26, 4.68, 33.07], [1.85, 3.54, 33.01], [-4.18, 10.28, 32.54], [-5.62, 8.89, 32.17], [-4.02, 7.77, 31.93], [-2.53, 9.09, 32.22], [-1.07, 8.06, 31.94], [-0.07, 4.89, 31.29], [-6.02, 9.13, 30.49], [0.4, 6.96, 30.31], [-2.32, 10.94, 49.26], [-6.92, 7.52, 49.03], [-4.64, 5.7, 48.37], [1.42, 8.68, 47.75], [2.84, 7.69, 47.47], [-0.22, 2.58, 47.81], [-7.6, 7.88, 47.46], [4.55, 6.48, 47.14], [-6.16, 6.84, 46.57], [-4.53, 5.61, 46.57], [-0.79, 10.26, 46.44], [-2.96, 4.5, 46.11], [-3.86, 2.78, 46.01], [2.65, 7.84, 45.69], [0.95, 1.75, 45.23], [4.14, 6.73, 44.92], [-7.86, 5.64, 44.64], [-6.43, 6.95, 44.67], [-4.91, 5.94, 44.6], [0.67, 9.18, 44.14], [3.68, 7.05, 43.27], [-1.73, 3.78, 43.04], [-1.04, 10.35, 42.98], [-6.45, 7.09, 42.75], [-3.46, 4.94, 41.97], [2.13, 8.15, 41.42], [-0.88, 0.77, 41.34], [0.5, 2.04, 41.35], [-6.81, 7.32, 41.05], [-3.71, 12.38, 40.76], [-5.36, 6.25, 40.3], [-3.68, 4.98, 40.12], [-4.51, 3.25, 40.01], [-2.08, 3.9, 39.66], [-2.91, 2.16, 39.54], [-1.23, 0.9, 39.37], [-7.25, 7.63, 38.91], [-4.15, 12.68, 38.62], [-7.1, 5.11, 38.33], [-5.71, 6.38, 38.32], [-4.11, 5.43, 38.25], [1.48, 8.64, 37.7], [4.47, 6.48, 36.92], [-0.95, 3.22, 36.69], [-0.25, 9.79, 36.63], [-5.66, 6.53, 36.4], [-2.67, 4.37, 35.63], [2.91, 7.62, 35.06], [-0.18, 0.18, 34.99], [-7.71, 7.94, 35.0], [-6.13, 6.83, 34.74], [-2.95, 11.84, 34.46], [-4.63, 5.69, 33.99], [-2.82, 4.28, 33.79], [-3.67, 2.65, 33.7], [-1.26, 3.31, 33.17], [2.54, 7.88, 33.06], [4.13, 6.77, 33.02], [-6.45, 7.08, 32.55], [-3.36, 12.14, 32.16], [-1.7, 10.95, 31.96], [-4.87, 5.84, 32.2], [-3.35, 4.87, 31.98], [2.19, 8.1, 31.3], [-8.25, 5.96, 30.54], [-1.94, 3.81, 30.43]], "largest_force_eV_per_A": 0.069}, "notes_on_the_results": {"warnings": ["PbTi₃O₇'s bare levels, and so the dipole, are those of its partly filled plane, and may be far from a real surface's. So may the line-up, where the crystals hardly bond.", "The joined cell has rearranged, moving an atom of Pb in PbTi₃O₇ by 2.1 Å, and another search could end elsewhere."]}, "run_times": ["structure search with the learned potential PET-MAD and D3 (228 atoms): 707 s on 16 vCPUs (AMD EPYC).", "r²SCAN+rVV10 potentials and edges of a bulk crystal in our DFT code, 2 runs (8 to 22 atoms): 7 to 18 s each on 16 vCPUs (AMD EPYC).", "HSE06 band edges of a bulk crystal in our DFT code (8 atoms): 14 s on 16 vCPUs (AMD EPYC).", "HSE06 band edges of a bulk crystal in our DFT code (22 atoms): 10 s on 60 vCPUs (AMD EPYC).", "r²SCAN+rVV10 relaxation of a slab in our DFT code, 3 runs (96 to 228 atoms): 105 to 1,069 s each on 16 vCPUs (AMD EPYC, Intel Xeon).", "r²SCAN+rVV10 single point of a slab in our DFT code, 3 runs (96 to 228 atoms): 76 to 666 s each on 16 vCPUs (AMD EPYC)."]}